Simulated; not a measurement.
{"formula": "Fr2NaInSb2", "space_group": "Ibam", "property": "orbital make-up of the electronic states", "method": {"name": "r²SCAN+rVV10, with Löwdin's projections of the states", "program": "our DFT code", "known_error": "In our tests on 61 crystals, our DFT code and VASP agreed within 0.05 eV on a centre and 1 point on a share nine times in ten, but another choice of orbitals often changes a share by 10 to 60% of itself, and typically moves a centre by 0.1 eV, or by 0.3 for an early metal's d and 0.7 for a metal's p."}, "notes": ["Our DFT code projects the states on free atoms' orbitals, made orthogonal by Löwdin's method, and our own script averages over energy, so counts and shares are approximate.", "A shell's centre is the mean energy of the middle 80% of its filled states, over all its element's atoms, and its marks are the means around their 10% and 90% points. Its count includes its share of the bonds, so a formally empty shell has one too.", "Energies are from the valence-band top, and states are counted down to −17 eV. A shell may have gaps between its marks, so its centre is a mean and needn't be a level. Weight in a distant band can pull a mark far out, and the centre too.", "The shares of the highest filled and the lowest empty state are means over any states that are degenerate with them. Those within 0.3 eV can differ, since a flatter band nearby can outweigh that state.", "The rest of the states lies in shells that aren't named, such as most elements' outer s, or in no orbital, as between the atoms. Most metals' empty p shells aren't projected on, so their neighbours' counts and shares take in part of that weight.", "These states are calculated without spin–orbit coupling, which would split In 5p and Sb 5p.", "The remaining notes are on the crystal's structure and ground state.", "Nearly all the compounds of Fr from which the hull is built are copies of like elements' compounds, so a missing competing phase is likelier than usual.", "Without spin–orbit coupling, a narrow gap in r²SCAN+rVV10 of a compound of Sb, Te, Hg or Tl can be too wide as well as too narrow.", "With spin–orbit coupling a gap in r²SCAN+rVV10 is usually too narrow, so it needn't be nearer the real one than the gap without."], "structure": {"cell": {"a": 7.401, "b": 17.483, "c": 7.344}, "sites": [["Fr", "8j", 0.2323, 0.1738, 0], ["Na", "4a", 0, 0, 0.25], ["In", "4b", 0.5, 0, 0.25], ["Sb", "8j", 0.2178, 0.4086, 0]], "relaxed_in": "r²SCAN+rVV10", "starting_structure": "a guess, made by putting other elements into another crystal's structure, with its cell estimated from like compounds, by learned potentials and a fit to DFT's volumes"}, "values": {"filled_shells": {"In 5s": {"electrons_per_atom": 1.2, "centre_eV": -5.38, "lower_mark_eV": -9.6, "upper_mark_eV": -4.2}, "In 5p": {"electrons_per_atom": 1.9, "centre_eV": null, "lower_mark_eV": null, "upper_mark_eV": -1.1}, "Sb 5s": {"electrons_per_atom": 1.7, "centre_eV": -8.28, "lower_mark_eV": -9.6, "upper_mark_eV": -5.2}, "Sb 5p": {"electrons_per_atom": 4.2, "centre_eV": -1.28, "lower_mark_eV": -3.8, "upper_mark_eV": -0.3}}, "shares_within_0.3_eV_of_the_valence_band_top_percent": {"Sb 5p": 92, "In 5p": 1, "the rest": 6}, "shares_within_0.3_eV_of_the_conduction_band_bottom_percent": {"Sb 5p": 31, "In 5s": 29, "In 5p": 3, "Sb 5s": 1, "the rest": 35}, "shares_of_the_highest_filled_state_percent": {"Sb 5p": 95, "the rest": 5}, "shares_of_the_lowest_empty_state_percent": {"In 5s": 30, "Sb 5p": 28, "In 5p": 2, "Sb 5s": 1, "the rest": 39}}, "ground_state": {"method": "r²SCAN+rVV10", "program": "our DFT code", "energy_above_hull_meV_per_atom": 0, "magnetic_order": "none"}, "notes_on_the_results": {"notes": ["Part of In 5p lies far down, among the s bands, which pull its lower mark down to −9.0 eV, and can pull its centre too, which comes out at −3.60 eV, so neither is given as a value."]}, "run_times": {"this_property": ["Our DFT code, r²SCAN+rVV10 single point with density of states (12 atoms, 4×4×4 k-mesh, 8×8×8 k-mesh for the density of states): 50 s on 16 vCPUs (Intel Xeon)."]}}